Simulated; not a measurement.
{"material": "P2₁2₁2₁ Ag₂GeO₃(010) on Cmc2₁ Si₂N₂O(110)", "family": "junctions of semiconductors and insulators", "design": {"substrate": "Si2N2O", "film": "Ag2GeO3", "fit": 1}, "method": "One abrupt interface between two stoichiometric slabs in vacuum, at 0 K, with the film strained to the substrate. Indices are on the axes of each space group's standard setting. Each crystal was relaxed beforehand in r²SCAN+rVV10 in VASP. The learned potential PET-MAD ranked its faces and endings, and with D3 chose the arrangement, and but for magnetic metals and some other magnets set the film's thinning and inner displacements and each slab's far face, which DFT holds as they are. r²SCAN+rVV10 in our DFT code (PAW, 480 eV, dipole correction) relaxed up to 6 Å on each side of the interface, and the same atoms of each slab alone, for up to three pairs of endings. The values are those of the pair with the highest work of separation less the cost of its two cuts, which is the potential's less what the bare slabs gain in DFT. Band edges are those of the unstrained bulk crystals in HSE06, plus any spin–orbit shift from r²SCAN in VASP, lined up by the atoms' potentials in each slab's middle, and followed to the interface along any field there.", "check_against_measurements": {"summary": "The valence offsets were compared with published measurements on 103 pairs, whatever face was measured, and the conduction offsets on 40, many of them derived from measured gaps. They were 0.91 and 0.93 eV off (root mean square). Half of the valence offsets were within 0.38 eV, but 19 missed by over 1 eV, and the worst by 3.9 eV. Sorted afterwards, those with a face that is said to be made neutral by a partly filled plane, or with a warning of a field, did no better than predicting no change, and those with a gap of over 6 eV were about 1.2 eV off. The work and the dipole are unchecked. About a fifth of the library was added after this comparison: most of its magnets, ordered alloys and semimetals, every crystal of over 24 atoms, and those with Pr, Nd or a noble gas.", "properties": {"valence offset": {"bar": "missed, with a mean error in a change of 0.92 eV, against a bar of 0.35 and 1.76 for predicting no change", "least_change_taken_as_resolved": "0.95 eV"}, "conduction offset": {"bar": "missed, with a mean error in a change of 0.70 eV, against a bar of 0.35 and 1.42 for predicting no change", "least_change_taken_as_resolved": "0.95 eV"}}}, "warnings": ["Nothing tests how far the two crystals would react in time, or whether this interface could be grown. Other faces, endings or oxygen contents can give very different values."], "caution": "Some of these results are doubtful; see the notes after them.", "substrate": {"formula": "Si2N2O", "space_group": "Cmc2_1", "lattice_lengths_A": [8.874, 5.489, 4.849], "face": "(110)", "cells_in_the_ending": 1, "outer_planes_before_relaxing": "SiN, O at 0.6 Å, N at 1.2 Å, Si₂ at 1.6 Å", "on_the_relaxed_bare_face": "each element's outermost atom lies at a depth of 0.0 Å for N, 0.4 Å for Si and 0.5 Å for O", "hse06_gap_eV": 6.65, "r2scan_rvv10_gap_without_spin_orbit_coupling_eV": 5.54, "spin_orbit_coupling_included": false, "bare_ionisation_energy_eV": 7.83, "bare_electron_affinity_eV": 1.18}, "film": {"formula": "Ag2GeO3", "space_group": "P2_12_12_1", "lattice_lengths_A": [4.652, 6.931, 10.489], "face": "(010)", "cells_in_the_ending": 1, "outer_planes_before_relaxing": "GeO₂, Ag₂O at 0.4 Å, Ag₂GeO at 2.0 Å, O₂ at 2.3 Å", "on_the_relaxed_bare_face": "each element's outermost atom lies at a depth of 0.0 Å for O, 0.3 Å for Ag and 0.5 Å for Ge", "note": "The lattice lengths are the unstrained crystal's, and the bare levels the strained film's.", "hse06_gap_eV": 1.24, "r2scan_rvv10_gap_without_spin_orbit_coupling_eV": 0.4, "spin_orbit_coupling_included": true, "bare_ionisation_energy_eV": 6.32, "bare_electron_affinity_eV": 5.08}, "fit": "1 cell of Ag₂GeO₃(010) on 2 of Si₂N₂O(110), with [100] along [001], in 50.6 Å² and 164 atoms; the film is strained by +4.2% and −0.5% in the plane and −3.3% along its normal", "values": {"valence_offset_eV": 1.06, "conduction_offset_eV": -4.35, "work_of_separation_J_per_m2": 3.01, "shortest_distance_across_A": 1.63, "interface_dipole_eV": -0.45, "alignment": "straddling (type I), with the lower conduction edge in Ag₂GeO₃ and the higher valence edge in Ag₂GeO₃"}, "standard_errors": {}, "definitions": {"valence_offset_eV": "The film's valence edge less the substrate's.", "conduction_offset_eV": "The film's conduction edge less the substrate's.", "work_of_separation_J_per_m2": "The energy to part the interface into two relaxed slabs, with the film still strained.", "shortest_distance_across_A": "The shortest distance between an atom of the substrate and one of the film.", "interface_dipole_eV": "How far joining raises the film's levels against the substrate's, from where a common vacuum level puts them."}, "search": ["the learned potential PET-MAD, with D3's dispersion, relaxed 64 placings of 2 pairs of endings, and has a work of separation of 3.00 J/m² for this one", "Si₂N₂O ends, before relaxing and in one cell of its face, in SiN, O at 0.6 Å, N at 1.2 Å, Si₂ at 1.6 Å", "Ag₂GeO₃ ends, before relaxing and in one cell of its face, in GeO₂, Ag₂O at 0.4 Å, Ag₂GeO at 2.0 Å, O₂ at 2.3 Å", "Ag₂GeO₃ is chiral, and the search may have laid it in either hand"], "other_endings": ["in the same DFT with Ag₂GeO₃ ending in AgO, AgGeO at 1.7 Å, O at 1.9 Å (the cut goes through a plane of Ag₂GeO₂, and leaves it partly filled, with AgO), which ranks 1.27 J/m² behind: valence offset +1.86 eV, conduction offset −3.55 eV, dipole +0.75 eV and work of separation 1.68 J/m², with a bare ionisation energy of 6.72 eV for Ag₂GeO₃ and O–Si nearest across (its joined cell's furthest atom, of Ag, moved 3.09 Å; less sure, for a rearranged joined cell and the start of a reaction or of mixing)"], "bonding": "shortest distance across 1.63 Å (O–Si, the film's atom first); contacts within 1.17 times their covalent radii and 0.7 Å of both atoms' shortest: O–Si 4.0 per nm² at 1.63–1.64 Å, Ge–N 2.0 per nm² at 1.83 Å, Ag–N 4.0 per nm² at 2.22–2.28 Å", "structure": {"cell_A": [[4.849, 0.0, 0.0], [0.0, 10.435, 0.0], [0.0, 0.0, 53.76]], "symbols": "N Si O N Si Si N O Si N N Si O N Si Si N O Si N N Si O N Si Si N O Si N N Si O N Si Si N O Si N N Si O N Si Si N O Si N N Si O N Si Si N O Si N N Si O N Si Si N O Si N N Si O N Si Si N O Si N O O Ge Ag Ag O O Ag Ag Ge O O O O Ge Ag Ag O O Ag Ag Ge O O O O Ge Ag Ag O O Ag Ag Ge O O O O Ge Ag Ag O O Ag Ag Ge O O O O Ge Ag Ag O O Ag Ag Ge O O O O Ge Ag Ag O O Ag Ag Ge O O O O Ge Ag Ag O O Ag Ag Ge O O", "substrate_atoms": 80, "positions_from_the_learned_potential_A": [[0.73, 2.26, 6.54], [2.23, 2.62, 6.96], [2.81, 4.1, 7.07], [3.18, 1.46, 7.7], [0.03, 1.68, 7.94], [2.43, 5.22, 8.22], [0.75, 0.19, 8.51], [0.22, 2.77, 9.17], [4.85, 4.31, 9.63], [3.17, 4.71, 9.68], [0.75, 4.51, 11.16], [2.42, 4.88, 11.23], [2.68, 1.17, 11.76], [3.17, 3.77, 12.32], [4.85, 4.01, 12.63], [2.42, 2.33, 12.87], [0.75, 2.56, 13.19], [0.25, 5.16, 13.75], [4.85, 1.45, 14.28], [3.17, 1.84, 14.35], [0.75, 1.61, 15.83], [2.42, 1.99, 15.89], [2.68, 3.5, 16.43], [3.17, 0.89, 16.99], [4.85, 1.12, 17.3], [2.42, 4.66, 17.54], [0.75, 4.89, 17.86], [0.25, 2.27, 18.42], [4.85, 3.78, 18.95], [3.17, 4.15, 19.01], [0.75, 3.91, 20.49], [2.42, 4.31, 20.56], [2.64, 0.67, 21.07], [3.16, 3.24, 21.69], [4.85, 3.43, 21.97], [2.41, 1.77, 22.27], [0.74, 2.01, 22.59], [0.34, 4.61, 23.05], [4.79, 0.92, 23.67], [3.14, 1.25, 23.71], [0.73, 7.48, 6.54], [2.23, 7.84, 6.96], [2.81, 9.32, 7.07], [3.18, 6.68, 7.7], [0.03, 6.9, 7.94], [2.43, 0.01, 8.22], [0.75, 5.41, 8.51], [0.22, 7.99, 9.17], [4.85, 9.53, 9.63], [3.17, 9.93, 9.68], [0.75, 9.72, 11.16], [2.42, 10.1, 11.23], [2.68, 6.39, 11.76], [3.17, 8.99, 12.32], [4.85, 9.22, 12.63], [2.42, 7.55, 12.87], [0.75, 7.78, 13.19], [0.25, 10.38, 13.75], [4.85, 6.67, 14.28], [3.17, 7.06, 14.35], [0.75, 6.82, 15.83], [2.42, 7.21, 15.89], [2.68, 8.72, 16.43], [3.17, 6.1, 16.99], [4.85, 6.34, 17.3], [2.42, 9.88, 17.54], [0.75, 10.11, 17.86], [0.25, 7.49, 18.42], [4.85, 9.0, 18.95], [3.18, 9.39, 19.01], [0.75, 9.19, 20.48], [2.42, 9.59, 20.55], [2.66, 5.87, 21.0], [3.18, 8.49, 21.65], [0.01, 8.71, 21.96], [2.44, 7.01, 22.13], [0.77, 7.25, 22.45], [0.29, 9.84, 23.1], [0.02, 6.13, 23.51], [3.21, 6.46, 23.56], [1.34, 10.14, 47.22], [1.31, 2.75, 47.2], [0.72, 1.21, 46.77], [0.11, 4.5, 46.94], [0.28, 8.25, 46.8], [3.91, 6.35, 46.73], [4.3, 1.23, 45.6], [2.92, 3.08, 45.42], [3.27, 9.81, 45.38], [3.01, 6.55, 45.25], [2.13, 8.03, 45.1], [1.81, 5.24, 44.98], [4.19, 6.52, 43.9], [4.55, 3.73, 43.73], [0.57, 5.24, 43.66], [0.98, 2.01, 43.61], [0.64, 8.77, 43.53], [2.24, 0.33, 43.37], [1.35, 5.53, 42.15], [2.93, 3.57, 42.06], [2.59, 7.27, 41.92], [3.11, 0.05, 41.9], [3.97, 8.96, 41.83], [4.36, 1.31, 41.65], [1.93, 0.08, 40.55], [1.55, 2.86, 40.37], [0.69, 1.34, 40.3], [0.17, 4.56, 40.27], [0.51, 8.25, 40.13], [3.77, 6.3, 40.04], [4.71, 1.08, 38.8], [3.12, 3.03, 38.71], [3.47, 9.78, 38.57], [2.94, 6.56, 38.55], [2.08, 8.08, 38.48], [1.7, 5.3, 38.29], [4.12, 6.52, 37.2], [4.51, 3.75, 37.01], [0.52, 5.27, 36.94], [1.04, 2.05, 36.92], [0.69, 8.79, 36.78], [2.28, 0.3, 36.69], [1.35, 5.53, 35.45], [2.93, 3.57, 35.36], [2.59, 7.27, 35.22], [3.11, 0.05, 35.2], [3.97, 8.96, 35.13], [4.36, 1.31, 34.95], [1.93, 0.08, 33.85], [1.55, 2.86, 33.66], [0.69, 1.34, 33.6], [0.17, 4.56, 33.57], [0.51, 8.25, 33.43], [3.77, 6.3, 33.34], [4.71, 1.08, 32.1], [3.12, 3.03, 32.01], [3.47, 9.78, 31.87], [2.94, 6.56, 31.85], [2.08, 8.08, 31.78], [1.7, 5.3, 31.59], [4.12, 6.52, 30.5], [4.51, 3.75, 30.31], [0.52, 5.27, 30.24], [1.04, 2.05, 30.22], [0.69, 8.79, 30.08], [2.28, 0.3, 29.99], [1.27, 5.53, 28.71], [2.93, 3.57, 28.67], [2.57, 7.19, 28.51], [3.07, 10.41, 28.49], [3.94, 8.9, 28.53], [4.17, 1.26, 27.94], [1.79, 10.33, 27.26], [1.5, 2.81, 27.1], [0.75, 1.28, 26.9], [0.1, 4.56, 26.87], [0.36, 8.16, 26.78], [2.93, 4.98, 26.08], [0.45, 0.92, 25.21], [2.9, 3.03, 25.04], [2.66, 9.75, 24.82], [2.47, 6.41, 25.23], [2.68, 7.92, 26.04], [0.68, 6.3, 25.0]], "relaxed_positions_A": [[0.73, 2.26, 6.54], [2.23, 2.62, 6.96], [2.81, 4.1, 7.07], [3.18, 1.46, 7.7], [0.03, 1.68, 7.94], [2.43, 5.22, 8.22], [0.75, 0.19, 8.51], [0.22, 2.77, 9.17], [4.85, 4.31, 9.63], [3.17, 4.71, 9.68], [0.75, 4.51, 11.16], [2.42, 4.88, 11.23], [2.68, 1.17, 11.76], [3.17, 3.77, 12.32], [4.85, 4.01, 12.63], [2.42, 2.33, 12.87], [0.75, 2.56, 13.19], [0.25, 5.16, 13.75], [4.85, 1.45, 14.28], [3.17, 1.84, 14.35], [0.75, 1.61, 15.83], [2.42, 1.99, 15.89], [2.68, 3.5, 16.43], [3.17, 0.89, 16.99], [4.85, 1.12, 17.3], [2.42, 4.66, 17.54], [0.75, 4.89, 17.86], [0.25, 2.27, 18.42], [4.85, 3.78, 18.95], [3.17, 4.15, 19.02], [0.75, 3.92, 20.5], [2.42, 4.32, 20.56], [2.65, 0.67, 21.09], [3.16, 3.25, 21.7], [4.85, 3.44, 21.98], [2.42, 1.78, 22.27], [0.74, 2.02, 22.59], [0.35, 4.61, 23.07], [4.79, 0.92, 23.67], [3.14, 1.27, 23.73], [0.73, 7.48, 6.54], [2.23, 7.84, 6.96], [2.81, 9.32, 7.07], [3.18, 6.68, 7.7], [0.03, 6.9, 7.94], [2.43, 0.01, 8.22], [0.75, 5.41, 8.51], [0.22, 7.99, 9.17], [4.85, 9.53, 9.63], [3.17, 9.93, 9.68], [0.75, 9.72, 11.16], [2.42, 10.1, 11.23], [2.68, 6.39, 11.76], [3.17, 8.99, 12.32], [4.85, 9.22, 12.63], [2.42, 7.55, 12.87], [0.75, 7.78, 13.19], [0.25, 10.38, 13.75], [4.85, 6.67, 14.28], [3.17, 7.06, 14.35], [0.75, 6.82, 15.83], [2.42, 7.21, 15.89], [2.68, 8.72, 16.43], [3.17, 6.1, 16.99], [4.85, 6.34, 17.3], [2.42, 9.88, 17.54], [0.75, 10.11, 17.86], [0.25, 7.49, 18.42], [4.85, 9.0, 18.95], [3.17, 9.4, 19.02], [0.75, 9.2, 20.49], [2.42, 9.59, 20.56], [2.66, 5.87, 21.0], [3.18, 8.49, 21.66], [0.01, 8.72, 21.97], [2.43, 7.01, 22.14], [0.76, 7.25, 22.46], [0.29, 9.84, 23.12], [0.02, 6.13, 23.52], [3.2, 6.45, 23.57], [1.33, 10.13, 47.21], [1.3, 2.74, 47.2], [0.71, 1.2, 46.76], [0.09, 4.49, 46.93], [0.26, 8.24, 46.8], [3.89, 6.34, 46.72], [4.29, 1.22, 45.6], [2.91, 3.06, 45.42], [3.26, 9.8, 45.38], [2.99, 6.54, 45.25], [2.11, 8.02, 45.1], [1.79, 5.23, 44.97], [4.18, 6.5, 43.9], [4.54, 3.72, 43.72], [0.55, 5.23, 43.65], [0.96, 1.99, 43.6], [0.62, 8.75, 43.52], [2.23, 0.32, 43.36], [1.34, 5.52, 42.15], [2.92, 3.56, 42.06], [2.57, 7.26, 41.92], [3.1, 0.04, 41.9], [3.95, 8.95, 41.83], [4.34, 1.3, 41.64], [1.92, 0.07, 40.55], [1.53, 2.85, 40.36], [0.67, 1.33, 40.29], [0.15, 4.55, 40.27], [0.49, 8.24, 40.13], [3.76, 6.28, 40.04], [4.69, 1.07, 38.8], [3.1, 3.02, 38.7], [3.45, 9.77, 38.57], [2.93, 6.55, 38.54], [2.07, 8.07, 38.48], [1.68, 5.29, 38.29], [4.11, 6.51, 37.2], [4.49, 3.74, 37.01], [0.5, 5.26, 36.94], [1.03, 2.04, 36.92], [0.68, 8.78, 36.78], [2.26, 0.29, 36.69], [1.34, 5.52, 35.45], [2.92, 3.56, 35.36], [2.57, 7.26, 35.22], [3.1, 0.04, 35.2], [3.95, 8.95, 35.12], [4.34, 1.3, 34.94], [1.92, 0.07, 33.85], [1.53, 2.85, 33.66], [0.67, 1.33, 33.59], [0.15, 4.55, 33.57], [0.49, 8.24, 33.43], [3.76, 6.28, 33.34], [4.69, 1.07, 32.1], [3.1, 3.02, 32.0], [3.45, 9.77, 31.87], [2.93, 6.55, 31.84], [2.07, 8.07, 31.78], [1.68, 5.29, 31.59], [4.11, 6.51, 30.49], [4.49, 3.74, 30.3], [0.5, 5.26, 30.24], [1.03, 2.04, 30.22], [0.68, 8.78, 30.08], [2.26, 0.29, 29.99], [1.25, 5.51, 28.7], [2.91, 3.57, 28.68], [2.54, 7.19, 28.47], [3.05, 10.4, 28.49], [3.92, 8.9, 28.53], [4.12, 1.26, 27.9], [1.74, 10.31, 27.28], [1.49, 2.8, 27.11], [0.73, 1.28, 26.9], [0.07, 4.51, 26.84], [0.32, 8.2, 26.73], [2.9, 4.99, 26.11], [0.47, 0.9, 25.21], [2.91, 3.02, 25.08], [2.64, 9.77, 24.84], [2.46, 6.41, 25.24], [2.68, 7.93, 26.04], [0.66, 6.31, 25.02]], "largest_force_eV_per_A": 0.035}, "notes_on_the_results": {"warnings": ["The joined cell has rearranged, moving an atom of O in Ag₂GeO₃ by 1.6 Å, and another search could end elsewhere."]}, "run_times": ["structure search with the learned potential PET-MAD and D3 (164 atoms): 748 s on 16 vCPUs (AMD EPYC).", "r²SCAN+rVV10 potentials and edges of a bulk crystal in our DFT code, 2 runs (10 to 24 atoms): 10 to 12 s each on 16 vCPUs (AMD EPYC).", "HSE06 band edges of a bulk crystal in our DFT code (10 atoms): 7 s on 16 vCPUs (AMD EPYC).", "HSE06 band edges of a bulk crystal in our DFT code (24 atoms): 21 s on 60 vCPUs (AMD EPYC).", "r²SCAN+rVV10 relaxation of a slab in our DFT code, 6 runs (80 to 164 atoms): 37 to 1,326 s each on 16 vCPUs (AMD EPYC, Intel Xeon).", "r²SCAN+rVV10 single point of a slab in our DFT code, 5 runs (80 to 164 atoms): 21 to 206 s each on 16 vCPUs (AMD EPYC)."]}